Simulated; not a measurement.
{"series": "Adsorption of ethyl compounds, EtX, on α-cristobalite SiO₂(101) with 4.9 F per nm²", "what_changes": "the head group X", "about": "These values are gathered from the members' own records, and the series may have further members that aren't given here. A pair of members is compared in the methods that have both. The methods disagree on it if two put it in opposite orders, each by more than any stated margin, and it's otherwise too close to tell if one is within that margin. Signs are counted likewise. A percentage is null where the mean size is within the margin. Agreement between methods doesn't show that they're right.", "quantities": [{"quantity": "adsorption energy, in eV", "methods_and_checks": ["Plane-wave PAW DFT, with one adsorbate in a periodic slab's cell. A learned potential proposed the poses, r²SCAN+rVV10 relaxed the best, and the other functionals took its lowest structure, which they relaxed again on metals and left as it was elsewhere, so another form may be lower in them. Each value is for the lowest structure found in which the adsorbate stays whole, counted from the clean slab and the free adsorbate, and is negative for binding. A member that reacted in every start, or in effect in its lowest structure, is missing. Reactions weren't searched for and no barrier was calculated, so a member with no remark on a lower product may be only metastable too. Members can also differ in their cell, as each one's coverage shows, and unlike surfaces in their slab's thickness and in how fully they're ended."], "members": [{"member": "C2H6", "note": "0.6 per nm²; no bond to the surface; its class is unchecked against measurements", "r²SCAN+rVV10": -0.24, "rev-vdW-DF2": -0.2, "RPBE-D3": -0.23, "HSE06-D3": -0.24, "ωB97M-V": -0.25}, {"member": "EtOH", "note": "0.6 per nm²; hydrogen-bonded; its class is unchecked against measurements", "r²SCAN+rVV10": -0.49, "rev-vdW-DF2": -0.4, "RPBE-D3": -0.37, "HSE06-D3": -0.43, "ωB97M-V": -0.5}, {"member": "EtSH", "note": "0.6 per nm²; no bond to the surface; its class is unchecked against measurements", "r²SCAN+rVV10": -0.38, "rev-vdW-DF2": -0.32, "RPBE-D3": -0.33, "HSE06-D3": -0.4, "ωB97M-V": -0.39}], "agreement": {"margin": 0.05, "all methods": {"on_each_member's_sign": {"agree": 3, "disagree": 0}, "on_each_pair's_order": {"agree": 2, "disagree": 0, "too_close_to_tell": 1}}, "rev-vdW-DF2 against r²SCAN+rVV10": {"on_each_member's_sign": {"agree": 3, "disagree": 0}, "on_each_pair's_order": {"agree": 3, "disagree": 0}, "mean_difference": 0.0633, "mean_absolute_difference_as_percent_of_the_mean_size": 17.1, "mean_absolute_difference_in_changes_between_members_as_percent_of_their_mean_size": 20.0}, "RPBE-D3 against r²SCAN+rVV10": {"on_each_member's_sign": {"agree": 3, "disagree": 0}, "on_each_pair's_order": {"agree": 2, "disagree": 0, "too_close_to_tell": 1}, "mean_difference": 0.06, "mean_absolute_difference_as_percent_of_the_mean_size": 16.2, "mean_absolute_difference_in_changes_between_members_as_percent_of_their_mean_size": 44.0}, "HSE06-D3 against r²SCAN+rVV10": {"on_each_member's_sign": {"agree": 3, "disagree": 0}, "on_each_pair's_order": {"agree": 2, "disagree": 0, "too_close_to_tell": 1}, "mean_difference": 0.0133, "mean_absolute_difference_as_percent_of_the_mean_size": 7.2, "mean_absolute_difference_in_changes_between_members_as_percent_of_their_mean_size": 32.0}, "ωB97M-V against r²SCAN+rVV10": {"on_each_member's_sign": {"agree": 3, "disagree": 0}, "on_each_pair's_order": {"agree": 3, "disagree": 0}, "mean_difference": -0.01, "mean_absolute_difference_as_percent_of_the_mean_size": 2.7, "mean_absolute_difference_in_changes_between_members_as_percent_of_their_mean_size": 0.0}}}]}